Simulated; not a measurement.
{"material": "P-3m1 Pr₂O₃(0001) on Cmm2 V₂MoO₈(100)", "family": "junctions of semiconductors and insulators", "design": {"substrate": "V2MoO8", "film": "Pr2O3", "fit": 1}, "method": "One abrupt interface between two stoichiometric slabs in vacuum, at 0 K, with the film strained to the substrate. Indices are on the axes of each space group's standard setting. Each crystal was relaxed beforehand in r²SCAN+rVV10 in VASP. The learned potential PET-MAD ranked its faces and endings, and with D3 chose the arrangement, and but for magnetic metals and some other magnets set the film's thinning and inner displacements and each slab's far face, which DFT holds as they are. r²SCAN+rVV10 in our DFT code (PAW, 480 eV, dipole correction) relaxed up to 6 Å on each side of the interface, and the same atoms of each slab alone, for up to three pairs of endings. The values are those of the pair with the highest work of separation less the cost of its two cuts, which is the potential's less what the bare slabs gain in DFT. Band edges are those of the unstrained bulk crystals in HSE06, plus any spin–orbit shift from r²SCAN in VASP, lined up by the atoms' potentials in each slab's middle, and followed to the interface along any field there.", "check_against_measurements": {"summary": "The valence offsets were compared with published measurements on 103 pairs, whatever face was measured, and the conduction offsets on 40, many of them derived from measured gaps. They were 0.91 and 0.93 eV off (root mean square). Half of the valence offsets were within 0.38 eV, but 19 missed by over 1 eV, and the worst by 3.9 eV. Sorted afterwards, those with a face that is said to be made neutral by a partly filled plane, or with a warning of a field, did no better than predicting no change, and those with a gap of over 6 eV were about 1.2 eV off. The work and the dipole are unchecked. About a fifth of the library was added after this comparison: most of its magnets, ordered alloys and semimetals, every crystal of over 24 atoms, and those with Pr, Nd or a noble gas.", "properties": {"valence offset": {"bar": "missed, with a mean error in a change of 0.92 eV, against a bar of 0.35 and 1.76 for predicting no change", "least_change_taken_as_resolved": "0.95 eV"}, "conduction offset": {"bar": "missed, with a mean error in a change of 0.70 eV, against a bar of 0.35 and 1.42 for predicting no change", "least_change_taken_as_resolved": "0.95 eV"}}}, "known_limit": "Our DFT code often warns that a k-mesh, which is shifted off Γ, lacks the crystal's symmetry. For 107 bulk crystals with that warning, the HSE06 gaps were within 0.1 eV of VASP's. Its effect on the slabs is untested.", "warnings": ["The 4f electrons of Pr are held in the core, as for a trivalent atom, by pslibrary's PAW files with an added f projector that was set by agreement with VASP.", "In real Pr₂O₃, 4f levels can lie inside this gap, which may then be narrower by over 1 eV, with a higher valence edge, and neither code has them.", "Nothing tests how far the two crystals would react in time, or whether this interface could be grown. Other faces, endings or oxygen contents can give very different values."], "caution": "Some of these results are doubtful; see the notes after them.", "substrate": {"formula": "V2MoO8", "space_group": "Cmm2", "lattice_lengths_A": [3.654, 19.198, 3.999], "face": "(100)", "cells_in_the_ending": 1, "outer_planes_before_relaxing": "V₂MoO₈, V₂MoO₈ at 1.8 Å", "on_the_relaxed_bare_face": "each element's outermost atom lies at a depth of 0.0 Å for O, 0.6 Å for Mo and 0.8 Å for V", "hse06_gap_eV": 1.95, "r2scan_rvv10_gap_without_spin_orbit_coupling_eV": 1.01, "spin_orbit_coupling_included": true, "bare_ionisation_energy_eV": 8.31, "bare_electron_affinity_eV": 6.36}, "film": {"formula": "Pr2O3", "space_group": "P-3m1", "lattice_lengths_A": [3.882, 3.882, 6.031], "face": "(0001)", "cells_in_the_ending": 1, "outer_planes_before_relaxing": "O, Pr at 0.6 Å, O at 2.1 Å", "on_the_relaxed_bare_face": "each element's outermost atom lies at a depth of 0.0 Å for O and 0.7 Å for Pr", "note": "The lattice lengths are the unstrained crystal's, and the bare levels the strained film's.", "hse06_gap_eV": 5.2, "r2scan_rvv10_gap_without_spin_orbit_coupling_eV": 4.14, "spin_orbit_coupling_included": true, "bare_ionisation_energy_eV": 6.69, "bare_electron_affinity_eV": 1.5}, "fit": "6 cells of Pr₂O₃(0001) on 1 of V₂MoO₈(100), with [11-20] along [001], in 76.8 Å² and 233 atoms; the film is strained by +3.0% and −4.8% in the plane and +1.6% along its normal", "values": {"valence_offset_eV": 0.77, "conduction_offset_eV": 4.02, "work_of_separation_J_per_m2": 1.17, "shortest_distance_across_A": 1.75, "interface_dipole_eV": -0.84, "alignment": "staggered (type II), with the lower conduction edge in V₂MoO₈ and the higher valence edge in Pr₂O₃"}, "standard_errors": {}, "definitions": {"valence_offset_eV": "The film's valence edge less the substrate's.", "conduction_offset_eV": "The film's conduction edge less the substrate's.", "work_of_separation_J_per_m2": "The energy to part the interface into two relaxed slabs, with the film still strained.", "shortest_distance_across_A": "The shortest distance between an atom of the substrate and one of the film.", "interface_dipole_eV": "How far joining raises the film's levels against the substrate's, from where a common vacuum level puts them."}, "search": ["the learned potential PET-MAD, with D3's dispersion, relaxed 32 placings, and has a work of separation of 1.39 J/m² for this one", "V₂MoO₈ ends, before relaxing and in one cell of its face, in V₂MoO₈, V₂MoO₈ at 1.8 Å", "Pr₂O₃ ends, before relaxing and in one cell of its face, in O, Pr at 0.6 Å, O at 2.1 Å", "the potential has no spin, and was given La in place of Pr"], "other_endings": [], "bonding": "shortest distance across 1.75 Å (O–V, the film's atom first); contacts within 1.17 times their covalent radii and 0.7 Å of both atoms' shortest: O–V 2.6 per nm² at 1.75–1.79 Å, Pr–O 13.0 per nm² at 2.36–2.99 Å, Pr–Mo 1.3 per nm² at 3.34 Å", "structure": {"cell_A": [[3.999, 0.0, 0.0], [0.0, 19.198, 0.0], [0.0, 0.0, 56.0]], "symbols": "V V Mo O O O O O O O O V V Mo O O O O O O O O V V Mo O O O O O O O O V V Mo O O O O O O O O V V Mo O O O O O O O O V V Mo O O O O O O O O V V Mo O O O O O O O O V V Mo O O O O O O O O V V Mo O O O O O O O O V V Mo O O O O O O O O V V Mo O O O O O O O O V V Mo O O O O O O O O V V Mo O O O O O O O O O Pr O Pr O O Pr O Pr O O Pr O Pr O O Pr O Pr O O Pr O Pr O O Pr O Pr O O Pr O Pr O O Pr O Pr O O Pr O Pr O O Pr O Pr O O Pr O Pr O O Pr O Pr O O Pr O Pr O O Pr O Pr O O Pr O Pr O O Pr O Pr O O Pr O Pr O O Pr O Pr O", "substrate_atoms": 143, "positions_from_the_learned_potential_A": [[3.88, 15.72, 8.03], [3.88, 3.48, 8.03], [3.8, 0.0, 7.85], [1.52, 0.0, 7.8], [3.73, 9.61, 7.76], [3.48, 17.52, 7.23], [3.49, 1.67, 7.22], [1.47, 15.83, 7.76], [1.47, 3.38, 7.76], [3.6, 14.0, 7.91], [3.6, 5.21, 7.94], [3.96, 6.0, 9.6], [3.95, 13.22, 9.59], [3.97, 9.61, 9.42], [1.69, 9.61, 9.6], [3.52, 0.01, 9.61], [3.65, 7.66, 9.59], [3.65, 11.56, 9.59], [1.55, 5.88, 9.6], [1.55, 13.34, 9.59], [3.7, 3.39, 9.7], [3.69, 15.77, 9.7], [0.04, 15.65, 11.58], [0.04, 3.55, 11.58], [3.94, 19.2, 11.51], [1.63, 19.2, 11.42], [3.61, 9.6, 11.51], [3.6, 17.37, 11.62], [3.61, 1.83, 11.64], [1.62, 15.66, 11.55], [1.62, 3.54, 11.55], [3.66, 13.74, 11.39], [3.67, 5.46, 11.38], [3.97, 5.99, 13.3], [3.97, 13.21, 13.3], [3.9, 9.6, 13.3], [1.6, 9.6, 13.3], [3.53, 0.0, 13.3], [3.6, 7.72, 13.3], [3.6, 11.48, 13.3], [1.58, 6.0, 13.3], [1.58, 13.2, 13.3], [3.65, 4.01, 13.3], [3.65, 15.19, 13.3], [3.97, 15.59, 15.12], [3.97, 3.61, 15.12], [3.9, 0.0, 15.12], [1.6, 0.0, 15.12], [3.53, 9.6, 15.12], [3.6, 17.32, 15.12], [3.6, 1.88, 15.12], [1.58, 15.6, 15.12], [1.58, 3.6, 15.12], [3.65, 13.61, 15.12], [3.65, 5.59, 15.12], [3.97, 5.99, 16.95], [3.97, 13.21, 16.95], [3.9, 9.6, 16.95], [1.6, 9.6, 16.95], [3.53, 0.0, 16.95], [3.6, 7.72, 16.95], [3.6, 11.48, 16.95], [1.58, 6.0, 16.95], [1.58, 13.2, 16.95], [3.65, 4.01, 16.95], [3.65, 15.19, 16.95], [3.97, 15.59, 18.78], [3.97, 3.61, 18.78], [3.9, 0.0, 18.78], [1.6, 0.0, 18.78], [3.53, 9.6, 18.78], [3.6, 17.32, 18.78], [3.6, 1.88, 18.78], [1.58, 15.6, 18.78], [1.58, 3.6, 18.78], [3.65, 13.61, 18.78], [3.65, 5.59, 18.78], [3.97, 5.99, 20.61], [3.97, 13.21, 20.61], [3.9, 9.6, 20.61], [1.6, 9.6, 20.61], [3.53, 0.0, 20.61], [3.6, 7.72, 20.61], [3.6, 11.48, 20.61], [1.58, 6.0, 20.61], [1.58, 13.2, 20.61], [3.65, 4.01, 20.61], [3.65, 15.19, 20.61], [3.97, 15.59, 22.43], [3.97, 3.61, 22.43], [3.9, 0.0, 22.43], [1.6, 0.0, 22.43], [3.53, 9.6, 22.43], [3.6, 17.32, 22.43], [3.6, 1.88, 22.43], [1.58, 15.6, 22.43], [1.58, 3.6, 22.43], [3.65, 13.61, 22.43], [3.65, 5.59, 22.43], [3.97, 5.99, 24.26], [3.97, 13.21, 24.26], [3.9, 9.6, 24.26], [1.6, 9.6, 24.26], [3.53, 0.0, 24.26], [3.6, 7.72, 24.26], [3.6, 11.48, 24.26], [1.58, 6.0, 24.26], [1.58, 13.2, 24.26], [3.65, 4.01, 24.26], [3.65, 15.19, 24.26], [3.98, 15.59, 26.09], [3.97, 3.54, 26.01], [3.9, 19.19, 26.02], [1.6, 19.18, 26.11], [3.5, 9.61, 26.11], [3.59, 17.37, 26.24], [3.56, 1.87, 25.9], [1.57, 15.63, 26.05], [1.56, 3.54, 26.07], [3.64, 13.63, 26.11], [3.66, 5.53, 26.11], [0.03, 5.82, 27.86], [0.03, 13.15, 27.85], [3.86, 9.39, 27.96], [1.57, 9.47, 27.92], [3.52, 0.5, 27.91], [3.64, 7.53, 27.87], [3.68, 11.46, 28.12], [1.62, 5.8, 27.91], [1.63, 13.19, 27.86], [3.58, 3.83, 27.91], [3.73, 15.26, 27.94], [0.04, 15.32, 29.79], [3.9, 3.66, 29.71], [3.93, 18.96, 29.48], [1.65, 18.94, 29.44], [3.42, 9.39, 29.69], [3.58, 17.25, 29.9], [3.58, 0.67, 30.96], [1.65, 15.4, 29.9], [1.46, 3.1, 29.72], [3.73, 13.57, 29.7], [3.88, 5.37, 29.83], [3.7, 17.46, 48.78], [1.7, 18.44, 48.11], [3.7, 0.47, 46.52], [3.69, 17.63, 44.98], [1.69, 18.61, 44.28], [3.69, 17.66, 42.49], [1.69, 18.64, 41.83], [3.69, 0.56, 40.31], [3.69, 17.68, 38.78], [1.69, 18.66, 38.12], [3.72, 17.82, 36.14], [1.73, 18.79, 35.47], [3.43, 1.16, 33.88], [3.43, 17.69, 32.54], [1.45, 18.74, 32.81], [1.7, 14.26, 48.78], [3.7, 15.24, 48.11], [1.7, 16.47, 46.52], [1.69, 14.43, 44.98], [3.69, 15.41, 44.28], [1.69, 14.46, 42.49], [3.69, 15.44, 41.83], [1.69, 16.56, 40.31], [1.69, 14.48, 38.78], [3.69, 15.46, 38.12], [1.73, 14.47, 36.37], [3.71, 15.44, 35.64], [1.99, 16.32, 34.0], [1.75, 14.31, 32.6], [3.72, 15.39, 31.61], [3.7, 11.06, 48.78], [1.7, 12.04, 48.11], [3.7, 13.27, 46.52], [3.69, 11.23, 44.98], [1.69, 12.21, 44.28], [3.69, 11.26, 42.49], [1.69, 12.24, 41.83], [3.69, 13.36, 40.31], [3.69, 11.28, 38.78], [1.69, 12.26, 38.12], [3.7, 11.41, 36.38], [1.69, 12.21, 35.54], [3.8, 13.66, 34.02], [3.74, 11.43, 30.86], [1.76, 12.17, 31.73], [1.7, 7.86, 48.78], [3.7, 8.84, 48.11], [1.7, 10.07, 46.52], [1.69, 8.03, 44.98], [3.69, 9.01, 44.28], [1.69, 8.06, 42.49], [3.69, 9.04, 41.83], [1.69, 10.16, 40.31], [1.69, 8.08, 38.78], [3.69, 9.06, 38.12], [1.71, 8.02, 36.47], [3.71, 9.12, 35.68], [1.73, 10.05, 34.61], [1.81, 8.72, 32.68], [3.81, 9.69, 32.35], [3.7, 4.66, 48.78], [1.7, 5.64, 48.11], [3.7, 6.87, 46.52], [3.69, 4.83, 44.98], [1.69, 5.81, 44.28], [3.69, 4.86, 42.49], [1.69, 5.84, 41.83], [3.69, 6.96, 40.31], [3.69, 4.88, 38.78], [1.69, 5.86, 38.12], [3.66, 4.94, 36.36], [1.66, 5.95, 35.62], [3.69, 7.07, 34.28], [3.78, 5.49, 32.48], [1.75, 6.48, 32.07], [1.7, 1.46, 48.78], [3.7, 2.44, 48.11], [1.7, 3.67, 46.52], [1.69, 1.63, 44.98], [3.69, 2.61, 44.28], [1.69, 1.66, 42.49], [3.69, 2.64, 41.83], [1.69, 3.76, 40.31], [1.69, 1.68, 38.78], [3.69, 2.66, 38.12], [1.65, 1.7, 36.32], [3.66, 2.77, 35.58], [1.42, 3.82, 33.94], [1.54, 1.9, 32.41], [3.48, 3.27, 31.39]], "relaxed_positions_A": [[3.88, 15.72, 8.03], [3.88, 3.48, 8.03], [3.8, 0.0, 7.85], [1.52, 0.0, 7.8], [3.73, 9.61, 7.76], [3.48, 17.52, 7.23], [3.49, 1.67, 7.22], [1.47, 15.83, 7.76], [1.47, 3.38, 7.76], [3.6, 14.0, 7.91], [3.6, 5.21, 7.94], [3.96, 6.0, 9.6], [3.95, 13.22, 9.59], [3.97, 9.61, 9.42], [1.69, 9.61, 9.6], [3.52, 0.01, 9.61], [3.65, 7.66, 9.59], [3.65, 11.56, 9.59], [1.55, 5.88, 9.6], [1.55, 13.34, 9.59], [3.7, 3.39, 9.7], [3.69, 15.77, 9.7], [0.04, 15.65, 11.58], [0.04, 3.55, 11.58], [3.94, 19.2, 11.51], [1.63, 19.2, 11.42], [3.61, 9.6, 11.51], [3.6, 17.37, 11.62], [3.61, 1.83, 11.64], [1.62, 15.66, 11.55], [1.62, 3.54, 11.55], [3.66, 13.74, 11.39], [3.67, 5.46, 11.38], [3.97, 5.99, 13.3], [3.97, 13.21, 13.3], [3.9, 9.6, 13.3], [1.6, 9.6, 13.3], [3.53, 0.0, 13.3], [3.6, 7.72, 13.3], [3.6, 11.48, 13.3], [1.58, 6.0, 13.3], [1.58, 13.2, 13.3], [3.65, 4.01, 13.3], [3.65, 15.19, 13.3], [3.97, 15.59, 15.12], [3.97, 3.61, 15.12], [3.9, 0.0, 15.12], [1.6, 0.0, 15.12], [3.53, 9.6, 15.12], [3.6, 17.32, 15.12], [3.6, 1.88, 15.12], [1.58, 15.6, 15.12], [1.58, 3.6, 15.12], [3.65, 13.61, 15.12], [3.65, 5.59, 15.12], [3.97, 5.99, 16.95], [3.97, 13.21, 16.95], [3.9, 9.6, 16.95], [1.6, 9.6, 16.95], [3.53, 0.0, 16.95], [3.6, 7.72, 16.95], [3.6, 11.48, 16.95], [1.58, 6.0, 16.95], [1.58, 13.2, 16.95], [3.65, 4.01, 16.95], [3.65, 15.19, 16.95], [3.97, 15.59, 18.78], [3.97, 3.61, 18.78], [3.9, 0.0, 18.78], [1.6, 0.0, 18.78], [3.53, 9.6, 18.78], [3.6, 17.32, 18.78], [3.6, 1.88, 18.78], [1.58, 15.6, 18.78], [1.58, 3.6, 18.78], [3.65, 13.61, 18.78], [3.65, 5.59, 18.78], [3.97, 5.99, 20.61], [3.97, 13.21, 20.61], [3.9, 9.6, 20.61], [1.6, 9.6, 20.61], [3.53, 0.0, 20.61], [3.6, 7.72, 20.61], [3.6, 11.48, 20.61], [1.58, 6.0, 20.61], [1.58, 13.2, 20.61], [3.65, 4.01, 20.61], [3.65, 15.19, 20.61], [3.97, 15.59, 22.43], [3.97, 3.61, 22.43], [3.9, 0.0, 22.43], [1.6, 0.0, 22.43], [3.53, 9.6, 22.43], [3.6, 17.32, 22.43], [3.6, 1.88, 22.43], [1.58, 15.6, 22.43], [1.58, 3.6, 22.43], [3.65, 13.61, 22.43], [3.65, 5.59, 22.43], [3.97, 5.99, 24.26], [3.97, 13.21, 24.26], [3.9, 9.6, 24.26], [1.6, 9.6, 24.26], [3.53, 0.0, 24.26], [3.6, 7.72, 24.26], [3.6, 11.48, 24.26], [1.58, 6.0, 24.26], [1.58, 13.2, 24.26], [3.65, 4.01, 24.26], [3.65, 15.19, 24.26], [3.98, 15.56, 26.15], [3.97, 3.54, 26.03], [3.89, 19.18, 26.05], [1.6, 19.18, 26.1], [3.53, 9.61, 26.08], [3.59, 17.38, 26.26], [3.56, 1.87, 25.9], [1.57, 15.63, 26.07], [1.56, 3.54, 26.07], [3.66, 13.63, 26.09], [3.68, 5.53, 26.11], [0.04, 5.8, 27.89], [0.04, 13.12, 27.86], [3.89, 9.37, 27.96], [1.6, 9.44, 27.9], [3.55, 0.48, 27.91], [3.64, 7.52, 27.9], [3.7, 11.44, 28.02], [1.63, 5.81, 27.92], [1.63, 13.18, 27.85], [3.58, 3.83, 27.89], [3.74, 15.27, 27.93], [0.05, 15.28, 29.87], [3.89, 3.62, 29.73], [3.96, 18.93, 29.51], [1.68, 18.92, 29.46], [3.48, 9.5, 29.66], [3.62, 17.23, 29.94], [3.62, 0.66, 30.97], [1.66, 15.36, 29.92], [1.44, 3.05, 29.71], [3.74, 13.54, 29.68], [3.9, 5.34, 29.83], [3.69, 17.46, 48.73], [1.69, 18.45, 48.06], [3.7, 0.47, 46.47], [3.69, 17.64, 44.93], [1.69, 18.61, 44.23], [3.69, 17.67, 42.45], [1.69, 18.64, 41.78], [3.69, 0.56, 40.26], [3.69, 17.69, 38.73], [1.69, 18.66, 38.07], [3.72, 17.8, 36.04], [1.72, 18.8, 35.47], [3.47, 1.2, 33.83], [3.46, 17.72, 32.58], [1.48, 18.76, 32.85], [1.69, 14.26, 48.73], [3.69, 15.25, 48.06], [1.7, 16.47, 46.47], [1.69, 14.44, 44.93], [3.69, 15.41, 44.23], [1.69, 14.47, 42.45], [3.69, 15.44, 41.78], [1.69, 16.56, 40.26], [1.69, 14.49, 38.73], [3.69, 15.46, 38.07], [1.72, 14.49, 36.3], [3.7, 15.46, 35.65], [1.97, 16.35, 33.98], [1.75, 14.32, 32.72], [3.73, 15.38, 31.62], [3.69, 11.06, 48.73], [1.69, 12.05, 48.06], [3.7, 13.27, 46.47], [3.69, 11.24, 44.93], [1.69, 12.21, 44.23], [3.69, 11.27, 42.45], [1.69, 12.24, 41.78], [3.69, 13.36, 40.26], [3.69, 11.29, 38.73], [1.69, 12.26, 38.07], [3.7, 11.4, 36.35], [1.69, 12.2, 35.61], [3.77, 13.67, 33.97], [3.74, 11.43, 30.99], [1.76, 12.22, 31.72], [1.69, 7.86, 48.73], [3.69, 8.85, 48.06], [1.7, 10.07, 46.47], [1.69, 8.04, 44.93], [3.69, 9.01, 44.23], [1.69, 8.07, 42.45], [3.69, 9.04, 41.78], [1.69, 10.16, 40.26], [1.69, 8.09, 38.73], [3.69, 9.06, 38.07], [1.7, 8.04, 36.4], [3.71, 9.14, 35.7], [1.72, 10.04, 34.61], [1.8, 8.6, 32.77], [3.8, 9.59, 32.28], [3.69, 4.66, 48.73], [1.69, 5.65, 48.06], [3.7, 6.87, 46.47], [3.69, 4.84, 44.93], [1.69, 5.81, 44.23], [3.69, 4.87, 42.45], [1.69, 5.84, 41.78], [3.69, 6.96, 40.26], [3.69, 4.89, 38.73], [1.69, 5.86, 38.07], [3.65, 4.95, 36.29], [1.66, 5.95, 35.63], [3.72, 7.13, 34.18], [3.8, 5.44, 32.49], [1.77, 6.41, 32.02], [1.69, 1.46, 48.73], [3.69, 2.45, 48.06], [1.7, 3.67, 46.47], [1.69, 1.64, 44.93], [3.69, 2.61, 44.23], [1.69, 1.67, 42.45], [3.69, 2.64, 41.78], [1.69, 3.76, 40.26], [1.69, 1.69, 38.73], [3.69, 2.66, 38.07], [1.65, 1.73, 36.26], [3.68, 2.77, 35.6], [1.37, 3.85, 33.9], [1.51, 1.91, 32.47], [3.45, 3.25, 31.38]], "largest_force_eV_per_A": 0.079}, "notes_on_the_results": {"warnings": ["In the slab of V₂MoO₈, the elements' potentials have shifted from the bulk's by amounts that differ by 0.32 eV, and their mean places its edges.", "The joined cell has rearranged, moving an atom of O in V₂MoO₈ by 1.7 Å and an atom of Pr in Pr₂O₃ by 1.6 Å, and another search could end elsewhere.", "The crystals have begun to react or mix, and the values include that. These atoms have lost at least half of their shortest bonds to their own crystal, and are bonded to the other: 1 O of V₂MoO₈ (from V to Pr)."]}, "run_times": ["structure search with the learned potential PET-MAD and D3 (233 atoms): 766 s on 16 vCPUs (Intel Xeon).", "r²SCAN+rVV10 potentials and edges of a bulk crystal in our DFT code, 2 runs (5 to 11 atoms): 10 to 14 s each on 16 vCPUs (Intel Xeon).", "HSE06 band edges of a bulk crystal in our DFT code (11 atoms): 19 s on 16 vCPUs (Intel Xeon).", "HSE06 band edges of a bulk crystal in our DFT code (5 atoms): 28 s on 16 vCPUs (Intel Xeon).", "r²SCAN+rVV10 relaxation of a slab in our DFT code, 3 runs (90 to 233 atoms): 183 to 931 s each on 16 vCPUs (Intel Xeon).", "r²SCAN+rVV10 single point of a slab in our DFT code (233 atoms): 272 s on 60 vCPUs (Intel Xeon).", "r²SCAN+rVV10 single point of a slab in our DFT code, 2 runs (90 to 143 atoms): 58 to 150 s each on 16 vCPUs (Intel Xeon)."]}